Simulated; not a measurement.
{"formula": "K2HfGe2O7", "space_group": "C2/c", "property": "orbital make-up of the electronic states", "method": {"name": "r²SCAN, with Löwdin's projections of the states", "program": "our DFT code", "known_error": "In our tests on 61 crystals, our DFT code and VASP agreed within 0.05 eV on a centre and 1 point on a share nine times in ten, but another choice of orbitals often changes a share by 10 to 60% of itself, and typically moves a centre by 0.1 eV, or by 0.3 for an early metal's d and 0.7 for a metal's p."}, "notes": ["Our DFT code projects the states on free atoms' orbitals, made orthogonal by Löwdin's method, and our own script averages over energy, so counts and shares are approximate.", "A shell's centre is the mean energy of the middle 80% of its filled states, over all its element's atoms, and its marks are the means around their 10% and 90% points. Its count includes its share of the bonds, so a formally empty shell has one too.", "What a shell has below the lowest energy that is counted, as in the 2s bands of N, O and F, is left out, so its count can be short.", "Energies are from the valence-band top, and states are counted down to −12 eV, or −17 for K 3p and Ge 4s. A shell may have gaps between its marks, so its centre is a mean and needn't be a level. Weight in a distant band can pull a mark far out, and the centre too.", "The shares of the highest filled and the lowest empty state are means over any states that are degenerate with them. Those within 0.3 eV can differ, since a flatter band nearby can outweigh that state.", "These states are calculated without spin–orbit coupling, which would split Hf 5d.", "The remaining notes are on the crystal's structure and ground state.", "The gap in r²SCAN is typically 20 to 30% too narrow, by our tests."], "caution": "Some of these results are doubtful; see the notes after them.", "values": {"filled_shells": {"K 3p": {"electrons_per_atom": 6.0, "centre_eV": -11.29, "lower_mark_eV": -11.4, "upper_mark_eV": -11.2}, "Hf 5d": {"electrons_per_atom": 1.7, "centre_eV": -2.75, "lower_mark_eV": -5.2, "upper_mark_eV": -1.2}, "Ge 4s": {"electrons_per_atom": 0.5, "centre_eV": -6.69, "lower_mark_eV": -7.5, "upper_mark_eV": -5.3}, "Ge 4p": {"electrons_per_atom": 1.0, "centre_eV": -3.62, "lower_mark_eV": -5.0, "upper_mark_eV": -1.7}, "O 2p": {"electrons_per_atom": 5.1, "centre_eV": -1.8, "lower_mark_eV": -4.8, "upper_mark_eV": -0.3}}, "shares_within_0.3_eV_of_the_valence_band_top_percent": {"O 2p": 97, "Hf 5d": 1, "the rest": 2}, "shares_within_0.3_eV_of_the_conduction_band_bottom_percent": {"Ge 4s": 16, "O 2p": 11, "Hf 5d": 4, "Ge 4p": 2, "the rest": 67}, "shares_of_the_highest_filled_state_percent": {"O 2p": 98, "the rest": 1}, "shares_of_the_lowest_empty_state_percent": {"Ge 4s": 15, "O 2p": 9, "Hf 5d": 3, "Ge 4p": 1, "the rest": 71}}, "structure": {"cell": {"a": 9.946, "b": 5.542, "c": 12.942, "beta": 105.25}, "sites": [["K", "8f", 0.1506, 0.2083, 0.68], ["Hf", "4c", 0.25, 0.25, 0], ["Ge", "8f", 0.0363, 0.2812, 0.3787], ["O", "4e", 0, 0.1408, 0.25], ["O", "8f", 0.1221, 0.4471, 0.8725], ["O", "8f", 0.1277, 0.3404, 0.1019], ["O", "8f", 0.1322, 0.0588, 0.459]], "relaxed_in": "r²SCAN", "starting_structure": "a guess, made by putting other elements into another crystal's structure, and relaxing or resizing it with learned potentials"}, "ground_state": {"method": "r²SCAN", "program": "our DFT code", "energy_above_hull_meV_per_atom": 0, "magnetic_order": "none"}, "notes_on_the_results": {"notes": ["The highest energy at which K 3p holds most of the states is −11.15 eV, and the next band begins 1.35 eV above that.", "The rest of the states lies in shells that aren't named, such as most elements' outer s, or in no orbital, as between the atoms. At the conduction-band bottom it is so large that the named shells are a poor description. Most metals' empty p shells aren't projected on, so their neighbours' counts and shares take in part of that weight."]}, "run_times": {"this_property": ["Our DFT code, r²SCAN single point with density of states (24 atoms, 6×6×6 k-mesh, 12×12×12 k-mesh for the density of states): 3.8 min on 16 vCPUs (Intel Xeon)."]}}